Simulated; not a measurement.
{"material": "I4₁/amd ZrSiO₄(100) on P6₃/mmc WSe₂(0001)", "family": "junctions of semiconductors and insulators", "design": {"substrate": "WSe2", "film": "ZrSiO4", "fit": 1}, "method": "One abrupt interface between two stoichiometric slabs in vacuum, at 0 K, with the film strained to the substrate. Indices are on the axes of each space group's standard setting. Each crystal was relaxed beforehand in r²SCAN+rVV10 in VASP. The learned potential PET-MAD ranked its faces and endings, and with D3 chose the arrangement, and but for magnetic metals and some other magnets set the film's thinning and inner displacements and each slab's far face, which DFT holds as they are. r²SCAN+rVV10 in our DFT code (PAW, 480 eV, dipole correction) relaxed up to 6 Å on each side of the interface, and the same atoms of each slab alone, for up to three pairs of endings. The values are those of the pair with the highest work of separation less the cost of its two cuts, which is the potential's less what the bare slabs gain in DFT. Band edges are those of the unstrained bulk crystals in HSE06, plus any spin–orbit shift from r²SCAN in VASP, lined up by the atoms' potentials in each slab's middle, and followed to the interface along any field there.", "check_against_measurements": {"summary": "The valence offsets were compared with published measurements on 103 pairs, whatever face was measured, and the conduction offsets on 40, many of them derived from measured gaps. They were 0.91 and 0.93 eV off (root mean square). Half of the valence offsets were within 0.38 eV, but 19 missed by over 1 eV, and the worst by 3.9 eV. Sorted afterwards, those with a face that is said to be made neutral by a partly filled plane, or with a warning of a field, did no better than predicting no change, and those with a gap of over 6 eV were about 1.2 eV off. The work and the dipole are unchecked. About a fifth of the library was added after this comparison: most of its magnets, ordered alloys and semimetals, every crystal of over 24 atoms, and those with Pr, Nd or a noble gas.", "properties": {"valence offset": {"bar": "missed, with a mean error in a change of 0.92 eV, against a bar of 0.35 and 1.76 for predicting no change", "least_change_taken_as_resolved": "0.95 eV"}, "conduction offset": {"bar": "missed, with a mean error in a change of 0.70 eV, against a bar of 0.35 and 1.42 for predicting no change", "least_change_taken_as_resolved": "0.95 eV"}}}, "warnings": ["Nothing tests how far the two crystals would react in time, or whether this interface could be grown. Other faces, endings or oxygen contents can give very different values."], "caution": "Some of these results are doubtful; see the notes after them.", "substrate": {"formula": "WSe2", "space_group": "P6_3/mmc", "lattice_lengths_A": [3.299, 3.299, 13.083], "face": "(0001)", "cells_in_the_ending": 1, "outer_planes_before_relaxing": "Se, W at 1.7 Å", "on_the_relaxed_bare_face": "each element's outermost atom lies at a depth of 0.0 Å for Se and 1.7 Å for W", "hse06_gap_eV": 1.42, "r2scan_rvv10_gap_without_spin_orbit_coupling_eV": 1.12, "spin_orbit_coupling_included": true, "bare_ionisation_energy_eV": 5.12, "bare_electron_affinity_eV": 3.7}, "film": {"formula": "ZrSiO4", "space_group": "I4_1/amd", "lattice_lengths_A": [6.605, 6.605, 5.99], "face": "(100)", "cells_in_the_ending": 1, "outer_planes_before_relaxing": "O₂, Zr₂Si₂O₄ at 1.2 Å, O₂ at 2.4 Å", "on_the_relaxed_bare_face": "each element's outermost atom lies at a depth of 0.0 Å for O, 1.1 Å for Si and 1.3 Å for Zr", "note": "The lattice lengths are the unstrained crystal's, and the bare levels the strained film's.", "hse06_gap_eV": 6.49, "r2scan_rvv10_gap_without_spin_orbit_coupling_eV": 5.27, "spin_orbit_coupling_included": true, "bare_ionisation_energy_eV": 9.16, "bare_electron_affinity_eV": 2.67}, "fit": "1 cell of ZrSiO₄(100) on 4 of WSe₂(0001), with [001] along [1-100], in 37.7 Å² and 120 atoms; the film is strained by −0.1% and −4.6% in the plane and +1.9% along its normal", "values": {"valence_offset_eV": -3.92, "conduction_offset_eV": 1.16, "work_of_separation_J_per_m2": 0.37, "shortest_distance_across_A": 3.04, "interface_dipole_eV": 0.13, "alignment": "straddling (type I), with the lower conduction edge in WSe₂ and the higher valence edge in WSe₂"}, "standard_errors": {}, "definitions": {"valence_offset_eV": "The film's valence edge less the substrate's.", "conduction_offset_eV": "The film's conduction edge less the substrate's.", "work_of_separation_J_per_m2": "The energy to part the interface into two relaxed slabs, with the film still strained.", "shortest_distance_across_A": "The shortest distance between an atom of the substrate and one of the film.", "interface_dipole_eV": "How far joining raises the film's levels against the substrate's, from where a common vacuum level puts them."}, "search": ["the learned potential PET-MAD, with D3's dispersion, relaxed 32 placings, and has a work of separation of 0.40 J/m² for this one", "WSe₂ ends, before relaxing and in one cell of its face, in Se, W at 1.7 Å", "ZrSiO₄ ends, before relaxing and in one cell of its face, in O₂, Zr₂Si₂O₄ at 1.2 Å, O₂ at 2.4 Å"], "other_endings": [], "bonding": "shortest distance across 3.04 Å (O–Se, the film's atom first); contacts within 1.17 times their covalent radii and 0.7 Å of both atoms' shortest: none", "structure": {"cell_A": [[0.0, 5.715, 0.0], [-6.599, 0.0, 0.0], [0.0, 0.0, 60.48]], "symbols": "Se W Se Se W Se Se W Se Se W Se Se W Se Se W Se Se W Se Se W Se Se W Se Se W Se Se W Se Se W Se Se W Se Se W Se Se W Se Se W Se O O Zr Zr Si Si O O O O O O O O Zr Zr Si Si O O O O O O O O Zr Zr Si Si O O O O O O O O Zr Zr Si Si O O O O O O O O Zr Zr Si Si O O O O O O O O Zr Zr Si Si O O O O O O", "substrate_atoms": 48, "positions_from_the_learned_potential_A": [[-1.64, 0.95, 7.84], [-3.3, 1.9, 9.5], [-1.65, 0.95, 11.16], [-3.3, 1.9, 14.48], [-1.65, 0.95, 16.15], [-3.3, 1.9, 17.81], [-1.65, 0.95, 21.02], [-3.3, 1.9, 22.69], [-1.65, 0.95, 24.35], [-1.71, 2.72, 27.54], [-0.06, 1.77, 29.21], [-1.72, 2.71, 30.86], [-3.29, 3.8, 7.84], [-4.95, 4.76, 9.5], [-3.3, 3.8, 11.16], [-4.95, 4.76, 14.48], [-3.3, 3.81, 16.15], [-4.95, 4.76, 17.81], [-3.3, 3.81, 21.02], [-4.95, 4.76, 22.69], [-3.3, 3.81, 24.35], [-3.36, 5.58, 27.55], [-1.71, 4.61, 29.21], [-3.36, 5.57, 30.87], [-4.94, 0.95, 7.84], [-6.59, 1.9, 9.5], [-4.95, 0.95, 11.16], [-0.0, 1.9, 14.48], [-4.95, 0.95, 16.15], [-0.0, 1.9, 17.81], [-4.95, 0.95, 21.02], [-0.0, 1.9, 22.69], [-4.95, 0.95, 24.35], [-5.01, 2.72, 27.55], [-3.36, 1.77, 29.2], [-5.01, 2.71, 30.86], [-6.59, 3.8, 7.84], [-1.65, 4.76, 9.5], [-6.59, 3.8, 11.16], [-1.65, 4.76, 14.48], [-0.0, 3.81, 16.15], [-1.65, 4.76, 17.81], [-0.0, 3.81, 21.02], [-1.65, 4.76, 22.69], [-0.0, 3.81, 24.35], [-0.06, 5.57, 27.56], [-5.01, 4.61, 29.21], [-0.06, 5.57, 30.88], [-0.1, 4.69, 52.64], [-3.4, 5.71, 52.64], [-3.4, 1.6, 51.36], [-0.1, 3.09, 51.36], [-0.1, 0.14, 51.55], [-3.4, 4.55, 51.55], [-1.3, 1.24, 51.56], [-2.21, 3.44, 51.55], [-5.51, 1.25, 51.56], [-4.6, 3.44, 51.56], [-3.41, 5.46, 50.18], [-0.1, 4.95, 50.18], [-3.4, 2.02, 49.3], [-0.1, 2.67, 49.3], [-0.1, 4.51, 48.07], [-3.4, 0.18, 48.07], [-3.4, 3.04, 48.06], [-0.1, 1.65, 48.06], [-4.63, 4.08, 48.06], [-5.48, 0.61, 48.06], [-2.18, 4.07, 48.06], [-1.33, 0.62, 48.07], [-0.1, 2.66, 46.82], [-3.4, 2.03, 46.83], [-0.11, 4.89, 45.95], [-3.4, 5.51, 45.95], [-3.4, 1.63, 44.7], [-0.11, 3.05, 44.7], [-0.1, 0.19, 44.7], [-3.4, 4.5, 44.7], [-1.32, 1.22, 44.7], [-2.18, 3.47, 44.7], [-5.48, 1.23, 44.7], [-4.63, 3.46, 44.71], [-3.4, 5.51, 43.46], [-0.1, 4.89, 43.46], [-3.41, 2.03, 42.58], [-0.1, 2.66, 42.58], [-0.1, 4.49, 41.34], [-3.4, 0.2, 41.34], [-3.4, 3.05, 41.34], [-0.11, 1.64, 41.34], [-4.62, 4.08, 41.33], [-5.48, 0.61, 41.33], [-2.18, 4.08, 41.34], [-1.33, 0.61, 41.34], [-0.1, 2.66, 40.09], [-3.4, 2.03, 40.09], [-0.11, 4.89, 39.21], [-3.4, 5.51, 39.21], [-3.4, 1.65, 37.99], [-0.1, 3.04, 37.99], [-0.1, 0.19, 37.98], [-3.4, 4.51, 37.97], [-1.33, 1.22, 37.97], [-2.17, 3.48, 37.96], [-5.47, 1.22, 37.98], [-4.63, 3.48, 37.97], [-3.4, 5.53, 36.73], [-0.09, 4.89, 36.73], [-3.4, 2.08, 35.86], [-0.09, 2.62, 35.86], [-0.09, 4.48, 34.69], [-3.39, 0.23, 34.68], [-3.39, 3.01, 34.52], [-0.09, 1.7, 34.52], [-4.58, 4.11, 34.47], [-5.49, 0.6, 34.49], [-2.19, 4.11, 34.49], [-1.28, 0.61, 34.49], [-0.08, 2.85, 33.41], [-3.39, 1.86, 33.41]], "relaxed_positions_A": [[-1.64, 0.95, 7.84], [-3.3, 1.9, 9.5], [-1.65, 0.95, 11.16], [-3.3, 1.9, 14.48], [-1.65, 0.95, 16.15], [-3.3, 1.9, 17.81], [-1.65, 0.95, 21.02], [-3.3, 1.9, 22.69], [-1.65, 0.95, 24.35], [-1.73, 2.64, 27.65], [-0.08, 1.68, 29.32], [-1.74, 2.62, 30.98], [-3.29, 3.8, 7.84], [-4.95, 4.76, 9.5], [-3.3, 3.8, 11.16], [-4.95, 4.76, 14.48], [-3.3, 3.81, 16.15], [-4.95, 4.76, 17.81], [-3.3, 3.81, 21.02], [-4.95, 4.76, 22.69], [-3.3, 3.81, 24.35], [-3.38, 5.48, 27.67], [-1.73, 4.53, 29.33], [-3.38, 5.49, 31.0], [-4.94, 0.95, 7.84], [-6.59, 1.9, 9.5], [-4.95, 0.95, 11.16], [0.0, 1.9, 14.48], [-4.95, 0.95, 16.15], [0.0, 1.9, 17.81], [-4.95, 0.95, 21.02], [0.0, 1.9, 22.69], [-4.95, 0.95, 24.35], [-5.03, 2.64, 27.65], [-3.38, 1.68, 29.32], [-5.02, 2.62, 30.98], [-6.59, 3.8, 7.84], [-1.65, 4.76, 9.5], [-6.59, 3.8, 11.16], [-1.65, 4.76, 14.48], [0.0, 3.81, 16.15], [-1.65, 4.76, 17.81], [0.0, 3.81, 21.02], [-1.65, 4.76, 22.69], [0.0, 3.81, 24.35], [-0.08, 5.49, 27.67], [-5.03, 4.53, 29.33], [-0.08, 5.49, 31.0], [-0.09, 4.77, 52.72], [-3.38, 5.79, 52.72], [-3.39, 1.68, 51.45], [-0.09, 3.16, 51.45], [-0.09, 0.22, 51.63], [-3.38, 4.62, 51.63], [-1.28, 1.32, 51.64], [-2.19, 3.52, 51.64], [-5.49, 1.32, 51.64], [-4.58, 3.52, 51.64], [-3.39, 5.54, 50.26], [-0.08, 5.02, 50.26], [-3.39, 2.1, 49.38], [-0.09, 2.75, 49.38], [-0.09, 4.59, 48.16], [-3.38, 0.26, 48.16], [-3.39, 3.12, 48.15], [-0.08, 1.72, 48.14], [-4.61, 4.15, 48.14], [-5.46, 0.69, 48.14], [-2.16, 4.15, 48.15], [-1.31, 0.69, 48.15], [-0.09, 2.74, 46.91], [-3.39, 2.11, 46.91], [-0.09, 4.97, 46.03], [-3.38, 5.59, 46.03], [-3.38, 1.71, 44.79], [-0.09, 3.13, 44.79], [-0.08, 0.27, 44.79], [-3.39, 4.58, 44.79], [-1.31, 1.3, 44.78], [-2.16, 3.55, 44.78], [-5.46, 1.3, 44.79], [-4.61, 3.54, 44.79], [-3.39, 5.59, 43.54], [-0.09, 4.97, 43.54], [-3.39, 2.11, 42.66], [-0.08, 2.73, 42.66], [-0.08, 4.57, 41.42], [-3.39, 0.28, 41.42], [-3.38, 3.12, 41.42], [-0.09, 1.72, 41.42], [-4.61, 4.16, 41.42], [-5.46, 0.69, 41.42], [-2.16, 4.16, 41.42], [-1.31, 0.68, 41.42], [-0.09, 2.74, 40.17], [-3.39, 2.11, 40.17], [-0.09, 4.97, 39.3], [-3.38, 5.59, 39.3], [-3.38, 1.73, 38.05], [-0.08, 3.12, 38.05], [-0.08, 0.27, 38.06], [-3.38, 4.59, 38.06], [-1.31, 1.3, 38.06], [-2.16, 3.55, 38.05], [-5.46, 1.3, 38.06], [-4.61, 3.56, 38.06], [-3.39, 5.61, 36.82], [-0.08, 4.96, 36.82], [-3.38, 2.17, 35.95], [-0.08, 2.69, 35.96], [-0.08, 4.56, 34.75], [-3.38, 0.31, 34.74], [-3.38, 3.09, 34.6], [-0.08, 1.78, 34.6], [-4.58, 4.19, 34.58], [-5.49, 0.68, 34.58], [-2.19, 4.19, 34.58], [-1.28, 0.68, 34.59], [-0.08, 2.94, 33.51], [-3.38, 1.93, 33.5]], "largest_force_eV_per_A": 0.068}, "notes_on_the_results": {"warnings": ["In the slab of ZrSiO₄, the elements' potentials have shifted from the bulk's by amounts that differ by 0.27 eV, and their mean places its edges.", "The joined cell has rearranged, moving an atom of W in WSe₂ by 1.7 Å, and another search could end elsewhere.", "Alone, the slab of WSe₂ has rearranged, moving an atom of Se by 1.9 Å, much as in the joined cell. Its bare levels are that slab's, and the work is measured against it."]}, "run_times": ["structure search with the learned potential PET-MAD and D3 (120 atoms): 241 s on 16 vCPUs (AMD EPYC).", "r²SCAN+rVV10 potentials and edges of a bulk crystal in our DFT code, 2 runs (6 to 12 atoms): 5 to 6 s each on 16 vCPUs (AMD EPYC).", "HSE06 band edges of a bulk crystal in our DFT code, 2 runs (6 to 12 atoms): 9 to 15 s each on 16 vCPUs (AMD EPYC).", "r²SCAN+rVV10 relaxation of a slab in our DFT code, 3 runs (48 to 120 atoms): 55 to 839 s each on 16 vCPUs (AMD EPYC).", "r²SCAN+rVV10 single point of a slab in our DFT code, 3 runs (48 to 120 atoms): 42 to 189 s each on 16 vCPUs (AMD EPYC, Intel Xeon)."]}